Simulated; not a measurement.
{"formula": "Ag3BS3", "space_group": "C2/c", "property": "orbital make-up of the electronic states", "method": {"name": "r²SCAN, with Löwdin's projections of the states", "program": "our DFT code", "known_error": "In our tests on 61 crystals, our DFT code and VASP agreed within 0.05 eV on a centre and 1 point on a share nine times in ten, but another choice of orbitals often changes a share by 10 to 60% of itself, and typically moves a centre by 0.1 eV, or by 0.3 for an early metal's d and 0.7 for a metal's p."}, "notes": ["Our DFT code projects the states on free atoms' orbitals, made orthogonal by Löwdin's method, and our own script averages over energy, so counts and shares are approximate.", "A shell's centre is the mean energy of the middle 80% of its filled states, over all its element's atoms, and its marks are the means around their 10% and 90% points. Its count includes its share of the bonds, so a formally empty shell has one too.", "Energies are from the valence-band top, and states are counted down to −12 eV, or −17 for B 2p and S 3p. A shell may have gaps between its marks, so its centre is a mean and needn't be a level. Weight in a distant band can pull a mark far out, and the centre too.", "The shares of the highest filled and the lowest empty state are means over any states that are degenerate with them. Those within 0.3 eV can differ, since a flatter band nearby can outweigh that state.", "The remaining notes are on the crystal's structure and ground state.", "r²SCAN puts Cu's and Ag's filled d levels too high, so such a compound's gap is typically 0.6 to 1.1 eV too narrow, and can close."], "caution": "Some of these results are doubtful; see the notes after them.", "values": {"filled_shells": {"Ag 4d": {"electrons_per_atom": 9.8, "centre_eV": -3.51, "lower_mark_eV": -4.8, "upper_mark_eV": -1.9}, "B 2p": {"electrons_per_atom": 2.3, "centre_eV": null, "lower_mark_eV": null, "upper_mark_eV": -2.2}, "S 3p": {"electrons_per_atom": 4.6, "centre_eV": -3.41, "lower_mark_eV": -6.4, "upper_mark_eV": -0.7}}, "shares_within_0.3_eV_of_the_valence_band_top_percent": {"S 3p": 64, "Ag 4d": 29, "B 2p": 1, "the rest": 6}, "shares_within_0.3_eV_of_the_conduction_band_bottom_percent": {"S 3p": 16, "Ag 4d": 7, "B 2p": 2, "the rest": 75}, "shares_of_the_highest_filled_state_percent": {"S 3p": 66, "Ag 4d": 27, "B 2p": 1, "the rest": 5}, "shares_of_the_lowest_empty_state_percent": {"S 3p": 12, "Ag 4d": 7, "B 2p": 1, "the rest": 80}}, "structure": {"cell": {"a": 11.382, "b": 6.394, "c": 15.301, "beta": 101.56}, "sites": [["Ag", "8f", 0.0756, 0.2477, 0.1404], ["Ag", "8f", 0.0759, 0.1297, 0.9566], ["Ag", "8f", 0.1501, 0.239, 0.7855], ["B", "8f", 0.2312, 0.2294, 0.6258], ["S", "8f", 0.0873, 0.3561, 0.6244], ["S", "8f", 0.129, 0.1402, 0.326], ["S", "8f", 0.2408, 0.037, 0.084]], "relaxed_in": "r²SCAN", "starting_structure": "a guess, made by putting other elements into another crystal's structure, and relaxing or resizing it with learned potentials"}, "ground_state": {"method": "r²SCAN", "program": "our DFT code", "energy_above_hull_meV_per_atom": 0, "magnetic_order": "none"}, "notes_on_the_results": {"notes": ["Part of B 2p lies far down, among the s bands, which pull its lower mark down to −13.4 eV, and can pull its centre too, which comes out at −7.00 eV, so neither is given as a value.", "The rest of the states lies in shells that aren't named, such as most elements' outer s, or in no orbital, as between the atoms. At the conduction-band bottom it is so large that the named shells are a poor description. Most metals' empty p shells aren't projected on, so their neighbours' counts and shares take in part of that weight."]}, "run_times": {"this_property": ["Our DFT code, r²SCAN single point with density of states (28 atoms, 75 k-points, 400-point k-mesh for the density of states): 89 s on 16 vCPUs (AMD EPYC)."]}}